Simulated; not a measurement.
{"formula": "TiW2", "space_group": "P-3m1", "property": "plasma frequency and Fermi velocity", "method": {"name": "r²SCAN", "program": "The DFT code and BoltzTraP2 26.3.1", "known_error": "In our tests on 28 metals, its plasma frequencies missed the measured ones by 13% in the median and were mostly too high, most of all in the magnets Fe and FeSn, at 1.7 and 2.6 times the measured."}, "notes": ["BoltzTraP2 interpolated the bands from 567 irreducible k-points. The sums over the Fermi surface are at 300 K, without spin–orbit coupling, averaged over magnetic domains. The plasma frequency is Drude's, unscreened. All electrons are taken to have one mean free path λ, which isn't calculated. Correlations that make electrons heavier are left out.", "These are the figures of the magnetic order that is given, and can change much with that order."], "caution": "The crystal's structure or ground state is in some doubt; see the notes after the results.", "structure": {"cell": {"a": 4.487, "c": 2.74}, "sites": [["Ti", "1a", 0, 0, 0], ["W", "2d", "1/3", "2/3", 0.3521]], "relaxed_in": "r²SCAN", "starting_structure": "a guess, made by putting other elements into another crystal's structure, and relaxing or resizing it with learned potentials"}, "values": {"plasma_frequency_eV": 5.24, "rms_fermi_velocity_1e5_m_per_s": 4.66, "resistivity_times_mean_free_path_1e-16_ohm_m2": 9.39, "lowest_plasma_frequency_eV": 5.2, "highest_plasma_frequency_eV": 5.34, "resistivity_times_mean_free_path_along_best_axis_1e-16_ohm_m2": 8.58, "resistivity_times_mean_free_path_along_worst_axis_1e-16_ohm_m2": 9.86}, "ground_state": {"method": "r²SCAN", "program": "dft", "energy_above_hull_meV_per_atom": 9, "magnetic_order": "antiferromagnetic", "kind_of_order_is_decided_in_this_method": false}, "notes_on_the_results": {"notes": ["The plasma frequency is 5.20 eV in the ab plane and 5.34 along c, with a root mean square of 5.24. On their own k-mesh, these sums have 0.77 states per eV and atom at the Fermi level.", "The resistivity times λ is 9.86 × 10⁻¹⁶ Ω m² in the ab plane and 8.58 along c, with a harmonic mean of 9.39.", "The remaining notes are on the crystal's structure and ground state.", "The magnetic order is undecided, since the lowest states are too close to rank with confidence. DFT often gives a metal weak moments that the real one lacks, so this one's may not be real."]}, "run_times": {"this_property": ["r²SCAN single point with band energies, 3 runs (6 atoms, 2,304 k-points, spin-polarised): from 19 s (bands at 320 k-points) to 23 s (bands at 224 k-points) on 16 vCPUs (AMD EPYC), summing to 62 s.", "BoltzTraP2, band interpolation and Boltzmann transport, 2 runs (6 atoms): 16 s (10 bands, 224 irreducible k-points) and 17 s (14 bands, 567 irreducible k-points) on 4 vCPUs (AMD EPYC).", "Together these used 19 vCPU-minutes."]}}